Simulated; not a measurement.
{"series": "Guests on Ga's site in GaAlSb2 (P-4m2)", "what_changes": "the guest", "about": "These values are gathered from the members' own records, and the series may have further members that aren't given here. A pair of members is compared in the methods that have both. The methods disagree on it if two put it in opposite orders, each by more than any stated margin, and it's otherwise too close to tell if one is within that margin. Signs are counted likewise. A percentage is null where the mean size is within the margin. Agreement between methods doesn't show that they're right.", "quantities": [{"quantity": "the donor level, at which it stops being positive, in eV below the conduction-band bottom", "methods_and_checks": ["Each member is one guest atom in a supercell at one k-point, corrected for the cell's size, and usually by a larger cell in r²SCAN, which in narrow gaps has four. With VASP its structures were searched for in PBEsol and relaxed in r²SCAN, with rVV10 where that is named. The hybrids HSE06 and DD-RSH-CAM, in our DFT code, start mainly from those and from each other's, and r²SCAN's levels are set against HSE06's band edges, so the three aren't independent. Spin–orbit coupling is left out. Where an element has several sites, members may be on different ones. A value that isn't settled is left out, and the members' own records have further doubts. On 104 measured levels r²SCAN was 14% of the gap off on average, which passed our mark. It missed on 3d metals on a site and in Ge. On 105 measured levels HSE06 was 13% of the gap off on average, which passed our mark. It missed on 3d metals on a site, on interstitials and in Ge. On 98 measured levels DD-RSH-CAM was 16% of the gap off on average, which passed our mark. It missed on 3d metals on a site, on interstitials, in Ge, on single acceptors, on interstitial hydrogen and on 3d metals. The tests of the method as it's run here weren't blind: the calculation, and our rules for which values count, were refined after results on those cases had been seen, though nothing was fitted to them. In earlier blind tests against measurement, all three passed our mark on hydrogen and missed it on single donors, and r²SCAN passed it on 3d metals and missed it on single acceptors. A level in the gap is never negative, so the tally of signs says nothing here."], "members": [{"member": "Li", "note": "None is counted, though there may be one, in each method."}, {"member": "Be", "note": "None was found in each method."}, {"member": "B", "note": "None was found in each method."}, {"member": "C", "note": "It isn't settled in r²SCAN+rVV10.", "HSE06": 0.45, "DD-RSH-CAM": 0.58}, {"member": "Na", "note": "None is counted, though there may be one, in each method."}, {"member": "Mg", "note": "None was found in each method."}, {"member": "Si", "note": "A hydrogen-like model gives it in r²SCAN+rVV10. A spread carrier makes it less sure in HSE06 and DD-RSH-CAM.", "r²SCAN+rVV10": 0.01, "HSE06": 0.06, "DD-RSH-CAM": 0.15}, {"member": "P", "r²SCAN+rVV10": 0.49, "HSE06": 0.49, "DD-RSH-CAM": 0.58}, {"member": "K", "note": "None is counted, though there may be one, in each method."}, {"member": "Ca", "note": "None was found in each method."}, {"member": "Sc", "note": "None was found in each method."}, {"member": "Ti", "note": "None was found in HSE06 and DD-RSH-CAM.", "r²SCAN+rVV10": 0.8}, {"member": "V", "note": "None was found in HSE06 and DD-RSH-CAM. None is counted, though there may be one, in r²SCAN+rVV10."}, {"member": "Cr", "note": "None was found in HSE06 and DD-RSH-CAM. None is counted, though there may be one, in r²SCAN+rVV10."}, {"member": "Mn", "note": "None was found in HSE06 and DD-RSH-CAM. None is counted, though there may be one, in r²SCAN+rVV10."}, {"member": "Fe", "note": "None was found in each method."}, {"member": "Co", "note": "None was found in r²SCAN+rVV10 and HSE06. None is counted, though there may be one, in DD-RSH-CAM."}, {"member": "Ni", "note": "None was found in r²SCAN+rVV10 and HSE06. None is counted, though there may be one, in DD-RSH-CAM."}, {"member": "Cu", "note": "None was found in each method."}, {"member": "Zn", "note": "None was found in each method."}, {"member": "Ge", "note": "It has no larger supercell.", "r²SCAN+rVV10": 0.07, "HSE06": 0.03, "DD-RSH-CAM": 0.08}, {"member": "As", "r²SCAN+rVV10": 0.58, "HSE06": 0.58, "DD-RSH-CAM": 0.64}, {"member": "Sr", "note": "None is counted, though there may be one, in each method."}, {"member": "Y", "note": "None was found in each method."}, {"member": "Zr", "r²SCAN+rVV10": 0.44, "HSE06": 0.52, "DD-RSH-CAM": 0.56}, {"member": "Nb", "note": "None was found in HSE06 and DD-RSH-CAM.", "r²SCAN+rVV10": 1.01}, {"member": "Mo", "r²SCAN+rVV10": 0.45, "HSE06": 0.62, "DD-RSH-CAM": 0.72}, {"member": "Ru", "r²SCAN+rVV10": 0.55, "HSE06": 0.69, "DD-RSH-CAM": 0.79}, {"member": "Rh", "r²SCAN+rVV10": 0.72, "HSE06": 0.88, "DD-RSH-CAM": 0.93}, {"member": "Pd", "note": "None is counted, though there may be one, in each method."}, {"member": "Ag", "note": "None was found in each method."}, {"member": "Cd", "note": "None was found in each method."}, {"member": "In", "note": "None was found in each method."}, {"member": "Sn", "note": "A hydrogen-like model gives it in each method.", "r²SCAN+rVV10": 0.01, "HSE06": 0.01, "DD-RSH-CAM": 0.01}, {"member": "Ba", "note": "None is counted, though there may be one, in each method."}, {"member": "Ce", "note": "None was found in HSE06 and DD-RSH-CAM.", "r²SCAN+rVV10": 1.04}, {"member": "Gd", "note": "None was found in each method. Its 4f electrons are held in the core."}, {"member": "Er", "note": "None was found in each method. Its 4f electrons are held in the core."}, {"member": "Hf", "r²SCAN+rVV10": 0.26, "HSE06": 0.3, "DD-RSH-CAM": 0.36}, {"member": "Ta", "r²SCAN+rVV10": 0.8, "HSE06": 0.89, "DD-RSH-CAM": 0.98}, {"member": "W", "r²SCAN+rVV10": 0.41, "HSE06": 0.46, "DD-RSH-CAM": 0.57}, {"member": "Re", "r²SCAN+rVV10": 0.86, "HSE06": 0.97, "DD-RSH-CAM": 1.03}, {"member": "Ir", "r²SCAN+rVV10": 0.65, "HSE06": 0.79, "DD-RSH-CAM": 0.85}, {"member": "Pt", "note": "None is counted, though there may be one, in r²SCAN+rVV10.", "HSE06": 0.98, "DD-RSH-CAM": 1.02}, {"member": "Pb", "note": "It has no larger supercell.", "r²SCAN+rVV10": 0.22, "HSE06": 0.2, "DD-RSH-CAM": 0.24}, {"member": "Bi", "r²SCAN+rVV10": 0.58, "HSE06": 0.61, "DD-RSH-CAM": 0.65}], "agreement": {"margin": 0.05, "all methods": {"on_each_member's_sign": {"agree": 15, "disagree": 0, "too_close_to_tell": 3}, "on_each_pair's_order": {"agree": 131, "disagree": 3, "too_close_to_tell": 19}}, "HSE06 against r²SCAN+rVV10": {"on_each_member's_sign": {"agree": 13, "disagree": 0, "too_close_to_tell": 3}, "on_each_pair's_order": {"agree": 104, "disagree": 0, "too_close_to_tell": 16}, "mean_difference": 0.0625, "mean_absolute_difference_as_percent_of_the_mean_size": 15.8, "mean_absolute_difference_in_changes_between_members_as_percent_of_their_mean_size": 25.3}, "DD-RSH-CAM against r²SCAN+rVV10": {"on_each_member's_sign": {"agree": 14, "disagree": 0, "too_close_to_tell": 2}, "on_each_pair's_order": {"agree": 104, "disagree": 3, "too_close_to_tell": 13}, "mean_difference": 0.128, "mean_absolute_difference_as_percent_of_the_mean_size": 28.7, "mean_absolute_difference_in_changes_between_members_as_percent_of_their_mean_size": 31.4}}}, {"quantity": "the acceptor level, at which it turns negative, in eV above the valence-band top", "methods_and_checks": ["Each member is one guest atom in a supercell at one k-point, corrected for the cell's size, and usually by a larger cell in r²SCAN, which in narrow gaps has four. With VASP its structures were searched for in PBEsol and relaxed in r²SCAN, with rVV10 where that is named. The hybrids HSE06 and DD-RSH-CAM, in our DFT code, start mainly from those and from each other's, and r²SCAN's levels are set against HSE06's band edges, so the three aren't independent. Spin–orbit coupling is left out. Where an element has several sites, members may be on different ones. A value that isn't settled is left out, and the members' own records have further doubts. On 104 measured levels r²SCAN was 14% of the gap off on average, which passed our mark. It missed on 3d metals on a site and in Ge. On 105 measured levels HSE06 was 13% of the gap off on average, which passed our mark. It missed on 3d metals on a site, on interstitials and in Ge. On 98 measured levels DD-RSH-CAM was 16% of the gap off on average, which passed our mark. It missed on 3d metals on a site, on interstitials, in Ge, on single acceptors, on interstitial hydrogen and on 3d metals. The tests of the method as it's run here weren't blind: the calculation, and our rules for which values count, were refined after results on those cases had been seen, though nothing was fitted to them. In earlier blind tests against measurement, all three passed our mark on hydrogen and missed it on single donors, and r²SCAN passed it on 3d metals and missed it on single acceptors. A level in the gap is never negative, so the tally of signs says nothing here."], "members": [{"member": "Li", "note": "A hydrogen-like model gives it in r²SCAN+rVV10. It isn't settled in HSE06 and DD-RSH-CAM.", "r²SCAN+rVV10": 0.02}, {"member": "Be", "note": "A hydrogen-like model gives it in each method.", "r²SCAN+rVV10": 0.02, "HSE06": 0.02, "DD-RSH-CAM": 0.02}, {"member": "B", "note": "None was found in each method."}, {"member": "C", "r²SCAN+rVV10": 0.89, "HSE06": 0.93, "DD-RSH-CAM": 0.88}, {"member": "Na", "note": "It is probably shallower than is given in r²SCAN+rVV10. A spread carrier makes it less sure in HSE06 and DD-RSH-CAM.", "r²SCAN+rVV10": 0.07, "HSE06": 0.13, "DD-RSH-CAM": 0.19}, {"member": "Mg", "note": "A hydrogen-like model gives it in each method.", "r²SCAN+rVV10": 0.02, "HSE06": 0.02, "DD-RSH-CAM": 0.02}, {"member": "Si", "note": "None was found in each method."}, {"member": "P", "note": "None was found in each method."}, {"member": "K", "note": "It is (0/−2) in r²SCAN+rVV10.", "r²SCAN+rVV10": 0.56, "HSE06": 0.53, "DD-RSH-CAM": 0.39}, {"member": "Ca", "note": "A hydrogen-like model gives it in r²SCAN+rVV10. A spread carrier makes it less sure in HSE06 and DD-RSH-CAM.", "r²SCAN+rVV10": 0.02, "HSE06": 0.02, "DD-RSH-CAM": 0.09}, {"member": "Sc", "note": "None was found in each method."}, {"member": "Ti", "r²SCAN+rVV10": 0.85, "HSE06": 0.71, "DD-RSH-CAM": 0.59}, {"member": "V", "r²SCAN+rVV10": 0.97, "HSE06": 0.74, "DD-RSH-CAM": 0.5}, {"member": "Cr", "note": "A spread carrier makes it less sure in DD-RSH-CAM.", "r²SCAN+rVV10": 0.59, "HSE06": 0.36, "DD-RSH-CAM": 0.25}, {"member": "Mn", "note": "A spread carrier makes it less sure in HSE06 and DD-RSH-CAM.", "r²SCAN+rVV10": 0.1, "HSE06": 0.11, "DD-RSH-CAM": 0.14}, {"member": "Fe", "note": "A spread carrier makes it less sure in DD-RSH-CAM.", "r²SCAN+rVV10": 0.52, "HSE06": 0.1, "DD-RSH-CAM": 0.18}, {"member": "Co", "note": "A spread carrier makes it less sure in HSE06. It isn't settled in DD-RSH-CAM.", "r²SCAN+rVV10": 0.09, "HSE06": 0.08}, {"member": "Ni", "note": "A spread carrier makes it less sure in HSE06. It isn't settled in DD-RSH-CAM.", "r²SCAN+rVV10": 0.41, "HSE06": 0.2}, {"member": "Cu", "note": "It is probably shallower than is given in r²SCAN+rVV10. A spread carrier makes it less sure in HSE06 and DD-RSH-CAM.", "r²SCAN+rVV10": 0.11, "HSE06": 0.16, "DD-RSH-CAM": 0.2}, {"member": "Zn", "note": "A hydrogen-like model gives it in each method.", "r²SCAN+rVV10": 0.02, "HSE06": 0.02, "DD-RSH-CAM": 0.02}, {"member": "Ge", "note": "None was found in each method. It has no larger supercell."}, {"member": "As", "note": "None was found in each method."}, {"member": "Sr", "note": "A spread carrier makes it less sure in HSE06 and DD-RSH-CAM.", "r²SCAN+rVV10": 0.09, "HSE06": 0.19, "DD-RSH-CAM": 0.22}, {"member": "Y", "note": "None was found in each method."}, {"member": "Zr", "note": "None was found in each method."}, {"member": "Nb", "note": "None was found in each method."}, {"member": "Mo", "r²SCAN+rVV10": 1.02, "HSE06": 0.89, "DD-RSH-CAM": 0.88}, {"member": "Ru", "r²SCAN+rVV10": 0.87, "HSE06": 0.73, "DD-RSH-CAM": 0.64}, {"member": "Rh", "r²SCAN+rVV10": 0.62, "HSE06": 0.47, "DD-RSH-CAM": 0.35}, {"member": "Pd", "note": "A spread carrier makes it less sure in HSE06 and DD-RSH-CAM. It isn't settled in r²SCAN+rVV10.", "HSE06": 0.44, "DD-RSH-CAM": 0.45}, {"member": "Ag", "note": "It is probably shallower than is given in r²SCAN+rVV10. A spread carrier makes it less sure in HSE06 and DD-RSH-CAM.", "r²SCAN+rVV10": 0.13, "HSE06": 0.2, "DD-RSH-CAM": 0.25}, {"member": "Cd", "note": "A hydrogen-like model gives it in r²SCAN+rVV10. A spread carrier makes it less sure in HSE06 and DD-RSH-CAM.", "r²SCAN+rVV10": 0.02, "HSE06": 0.16, "DD-RSH-CAM": 0.22}, {"member": "In", "note": "None was found in each method."}, {"member": "Sn", "note": "None was found in each method."}, {"member": "Ba", "note": "A spread carrier makes it less sure in HSE06 and DD-RSH-CAM.", "r²SCAN+rVV10": 0.21, "HSE06": 0.34, "DD-RSH-CAM": 0.37}, {"member": "Ce", "note": "None was found in each method."}, {"member": "Gd", "note": "None was found in each method. Its 4f electrons are held in the core."}, {"member": "Er", "note": "None was found in each method. Its 4f electrons are held in the core."}, {"member": "Hf", "note": "None was found in each method."}, {"member": "Ta", "note": "None was found in each method."}, {"member": "W", "note": "None was found in r²SCAN+rVV10.", "HSE06": 0.99, "DD-RSH-CAM": 1.02}, {"member": "Re", "note": "None was found in r²SCAN+rVV10 and HSE06.", "DD-RSH-CAM": 1.13}, {"member": "Ir", "r²SCAN+rVV10": 0.79, "HSE06": 0.7, "DD-RSH-CAM": 0.71}, {"member": "Pt", "r²SCAN+rVV10": 0.58, "HSE06": 0.47, "DD-RSH-CAM": 0.49}, {"member": "Pb", "note": "None was found in r²SCAN+rVV10 and HSE06. It has no larger supercell.", "DD-RSH-CAM": 1.11}, {"member": "Bi", "note": "None was found in each method."}], "agreement": {"margin": 0.05, "all methods": {"on_each_member's_sign": {"agree": 21, "disagree": 0, "too_close_to_tell": 5}, "on_each_pair's_order": {"agree": 242, "disagree": 19, "too_close_to_tell": 60}}, "DD-RSH-CAM against HSE06": {"on_each_member's_sign": {"agree": 20, "disagree": 0, "too_close_to_tell": 4}, "on_each_pair's_order": {"agree": 230, "disagree": 2, "too_close_to_tell": 44}, "mean_difference": -0.015, "mean_absolute_difference_as_percent_of_the_mean_size": 14.8, "mean_absolute_difference_in_changes_between_members_as_percent_of_their_mean_size": 23.7}, "r²SCAN+rVV10 against HSE06": {"on_each_member's_sign": {"agree": 19, "disagree": 0, "too_close_to_tell": 5}, "on_each_pair's_order": {"agree": 209, "disagree": 10, "too_close_to_tell": 57}, "mean_difference": 0.0537, "mean_absolute_difference_as_percent_of_the_mean_size": 30.1, "mean_absolute_difference_in_changes_between_members_as_percent_of_their_mean_size": 44.5}}}, {"quantity": "formation energy from the elements at 0 K, with the Fermi level in mid-gap, in eV", "methods_and_checks": ["The guest comes from its element at 0 K, and any atom that it replaces returns to its own, so no compound limits their chemical potentials. The Fermi level is in the middle of HSE06's gap, and each method has its own lowest charge there. The elements have r²SCAN's structures and magnetic orders in each method, but for weak moments and moves worth under 0.05 eV, and any change that r²SCAN found in a larger supercell is added in each. Unless it's noted otherwise, the r²SCAN and rev-vdW-DF2 values are VASP's, shifted by our DFT code's difference from it on single points in r²SCAN. The HSE06 value comes from the same code and supercells as its levels, with no dispersion forces. The rev-vdW-DF2 value comes from single points in VASP on r²SCAN's structures and spins, at each charge within 0.5 eV of the lowest in r²SCAN. HSE06's and rev-vdW-DF2's formation energies haven't been checked against measurements."], "members": [{"member": "Li", "r²SCAN+rVV10": 0.58, "HSE06": 0.62, "rev-vdW-DF2": 0.42}, {"member": "Be", "r²SCAN+rVV10": 0.55, "HSE06": 0.51, "rev-vdW-DF2": 0.35}, {"member": "B", "r²SCAN+rVV10": 1.89, "HSE06": 1.93, "rev-vdW-DF2": 1.6}, {"member": "C", "HSE06": 4.73}, {"member": "Na", "r²SCAN+rVV10": 1.57, "HSE06": 1.75, "rev-vdW-DF2": 1.61}, {"member": "Mg", "r²SCAN+rVV10": -0.02, "HSE06": 0.06, "rev-vdW-DF2": 0.02}, {"member": "Si", "r²SCAN+rVV10": 1.08, "HSE06": 1.15, "rev-vdW-DF2": 0.96}, {"member": "P", "note": "The charge in mid-gap is +1 in r²SCAN+rVV10, +1 in HSE06, 0 in rev-vdW-DF2.", "r²SCAN+rVV10": 2.06, "HSE06": 2.21, "rev-vdW-DF2": 1.8}, {"member": "K", "note": "The charge in mid-gap is 0 in r²SCAN+rVV10, −2 in HSE06, −2 in rev-vdW-DF2.", "r²SCAN+rVV10": 2.26, "HSE06": 2.58, "rev-vdW-DF2": 2.03}, {"member": "Ca", "r²SCAN+rVV10": 0.05, "HSE06": 0.25, "rev-vdW-DF2": 0.2}, {"member": "Sc", "note": "HSE06's value rests on elemental Sc, and a hybrid is poorly suited to a metal with partly filled d bands.", "r²SCAN+rVV10": -0.32, "HSE06": -0.25, "rev-vdW-DF2": -0.1}, {"member": "Ti", "note": "HSE06's value rests on elemental Ti, and a hybrid is poorly suited to a metal with partly filled d bands.", "r²SCAN+rVV10": 0.89, "HSE06": 0.75, "rev-vdW-DF2": 1.12}, {"member": "V", "note": "HSE06's value rests on elemental V, and a hybrid is poorly suited to a metal with partly filled d bands.", "r²SCAN+rVV10": 1.21, "HSE06": 0.7, "rev-vdW-DF2": 1.67}, {"member": "Cr", "note": "The charge in mid-gap is 0 in r²SCAN+rVV10, −1 in HSE06, 0 in rev-vdW-DF2. HSE06's value rests on elemental Cr, and a hybrid is poorly suited to a magnetic metal.", "r²SCAN+rVV10": 1.7, "HSE06": 1.42, "rev-vdW-DF2": 1.98}, {"member": "Mn", "note": "HSE06's value rests on elemental Mn, and a hybrid is poorly suited to a magnetic metal.", "r²SCAN+rVV10": 0.56, "HSE06": -0.06, "rev-vdW-DF2": 1.18}, {"member": "Fe", "note": "HSE06's value rests on elemental Fe, and a hybrid is poorly suited to a magnetic metal.", "r²SCAN+rVV10": 1.72, "HSE06": 0.98, "rev-vdW-DF2": 1.83}, {"member": "Co", "note": "HSE06's value rests on elemental Co, and a hybrid is poorly suited to a magnetic metal.", "r²SCAN+rVV10": 1.46, "HSE06": 0.65, "rev-vdW-DF2": 1.62}, {"member": "Ni", "note": "HSE06's value rests on elemental Ni, and a hybrid is poorly suited to a magnetic metal.", "r²SCAN+rVV10": 1.51, "HSE06": 1.04, "rev-vdW-DF2": 1.36}, {"member": "Cu", "r²SCAN+rVV10": 1.51, "HSE06": 1.3, "rev-vdW-DF2": 1.23}, {"member": "Zn", "r²SCAN+rVV10": 0.29, "HSE06": 0.23, "rev-vdW-DF2": 0.22}, {"member": "Ge", "note": "It has no larger supercell.", "r²SCAN+rVV10": 0.95, "HSE06": 1.01, "rev-vdW-DF2": 0.81}, {"member": "As", "r²SCAN+rVV10": 1.68, "HSE06": 1.82, "rev-vdW-DF2": 1.44}, {"member": "Sr", "r²SCAN+rVV10": 0.46, "HSE06": 0.68, "rev-vdW-DF2": 0.43}, {"member": "Y", "note": "HSE06's value rests on elemental Y, and a hybrid is poorly suited to a metal with partly filled d bands.", "r²SCAN+rVV10": -0.25, "HSE06": -0.15, "rev-vdW-DF2": 0.07}, {"member": "Zr", "note": "HSE06's value rests on elemental Zr, and a hybrid is poorly suited to a metal with partly filled d bands.", "r²SCAN+rVV10": 1.03, "HSE06": 1.24, "rev-vdW-DF2": 1.25}, {"member": "Nb", "note": "HSE06's value rests on elemental Nb, and a hybrid is poorly suited to a metal with partly filled d bands.", "r²SCAN+rVV10": 2.1, "HSE06": 2.12, "rev-vdW-DF2": 2.5}, {"member": "Mo", "note": "The charge in mid-gap is +1 in r²SCAN+rVV10, 0 in HSE06, +1 in rev-vdW-DF2. HSE06's value rests on elemental Mo, and a hybrid is poorly suited to a metal with partly filled d bands.", "r²SCAN+rVV10": 3.02, "HSE06": 3.1, "rev-vdW-DF2": 3.26}, {"member": "Ru", "note": "The charge in mid-gap is +1 in r²SCAN+rVV10, 0 in HSE06, +1 in rev-vdW-DF2. HSE06's value rests on elemental Ru, and a hybrid is poorly suited to a metal with partly filled d bands.", "r²SCAN+rVV10": 2.39, "HSE06": 2.16, "rev-vdW-DF2": 2.27}, {"member": "Rh", "note": "The charge in mid-gap is 0 in r²SCAN+rVV10, −1 in HSE06, 0 in rev-vdW-DF2. HSE06's value rests on elemental Rh, and a hybrid is poorly suited to a metal with partly filled d bands.", "r²SCAN+rVV10": 1.7, "HSE06": 1.34, "rev-vdW-DF2": 1.49}, {"member": "Pd", "note": "HSE06's value rests on elemental Pd, and a hybrid is poorly suited to a metal with partly filled d bands.", "r²SCAN+rVV10": 1.54, "HSE06": 1.29, "rev-vdW-DF2": 1.22}, {"member": "Ag", "r²SCAN+rVV10": 1.77, "HSE06": 1.64, "rev-vdW-DF2": 1.58}, {"member": "Cd", "r²SCAN+rVV10": 0.53, "HSE06": 0.55, "rev-vdW-DF2": 0.57}, {"member": "In", "r²SCAN+rVV10": 0.07, "HSE06": 0.17, "rev-vdW-DF2": 0.28}, {"member": "Sn", "r²SCAN+rVV10": 0.67, "HSE06": 0.79, "rev-vdW-DF2": 0.7}, {"member": "Ba", "r²SCAN+rVV10": 0.64, "HSE06": 0.93, "rev-vdW-DF2": 0.59}, {"member": "Ce", "note": "HSE06's value rests on elemental Ce, and a hybrid is poorly suited to a metal with partly filled d bands.", "r²SCAN+rVV10": 0.2, "HSE06": -0.53, "rev-vdW-DF2": 0.63}, {"member": "Gd", "note": "The 4f electrons of Gd are held in the core, in the metal too, which may move all these values alike by some tenths of an eV. Its 4f electrons are held in the core.", "r²SCAN+rVV10": -0.15, "HSE06": -0.04, "rev-vdW-DF2": 0.23}, {"member": "Er", "note": "The 4f electrons of Er are held in the core, in the metal too, which may move all these values alike by some tenths of an eV. Its 4f electrons are held in the core.", "r²SCAN+rVV10": -0.19, "HSE06": -0.09, "rev-vdW-DF2": 0.16}, {"member": "Hf", "note": "HSE06's value rests on elemental Hf, and a hybrid is poorly suited to a metal with partly filled d bands.", "r²SCAN+rVV10": 1.28, "HSE06": 1.42, "rev-vdW-DF2": 1.45}, {"member": "Ta", "note": "HSE06's value rests on elemental Ta, and a hybrid is poorly suited to a metal with partly filled d bands.", "r²SCAN+rVV10": 2.83, "HSE06": 2.85, "rev-vdW-DF2": 3.12}, {"member": "W", "note": "HSE06's value rests on elemental W, and a hybrid is poorly suited to a metal with partly filled d bands.", "r²SCAN+rVV10": 4.0, "HSE06": 4.18, "rev-vdW-DF2": 4.1}, {"member": "Re", "note": "HSE06's value rests on elemental Re, and a hybrid is poorly suited to a metal with partly filled d bands.", "r²SCAN+rVV10": 3.71, "HSE06": 3.69, "rev-vdW-DF2": 3.65}, {"member": "Ir", "note": "HSE06's value rests on elemental Ir, and a hybrid is poorly suited to a metal with partly filled d bands.", "r²SCAN+rVV10": 2.28, "HSE06": 2.12, "rev-vdW-DF2": 2.1}, {"member": "Pt", "note": "The charge in mid-gap is 0 in r²SCAN+rVV10, −1 in HSE06, 0 in rev-vdW-DF2. HSE06's value rests on elemental Pt, and a hybrid is poorly suited to a metal with partly filled d bands.", "r²SCAN+rVV10": 1.49, "HSE06": 1.31, "rev-vdW-DF2": 1.3}, {"member": "Pb", "note": "It has no larger supercell.", "r²SCAN+rVV10": 1.13, "HSE06": 1.28, "rev-vdW-DF2": 1.27}, {"member": "Bi", "r²SCAN+rVV10": 1.7, "HSE06": 1.85, "rev-vdW-DF2": 1.64}], "agreement": {"margin": 0.1, "all methods": {"on_each_member's_sign": {"agree": 36, "disagree": 3, "too_close_to_tell": 6}, "on_each_pair's_order": {"agree": 793, "disagree": 91, "too_close_to_tell": 106}}, "r²SCAN+rVV10 against HSE06": {"on_each_member's_sign": {"agree": 38, "disagree": 1, "too_close_to_tell": 6}, "on_each_pair's_order": {"agree": 844, "disagree": 42, "too_close_to_tell": 104}, "mean_difference": 0.0573, "mean_absolute_difference_as_percent_of_the_mean_size": 16.4, "mean_absolute_difference_in_changes_between_members_as_percent_of_their_mean_size": 25.8}, "rev-vdW-DF2 against HSE06": {"on_each_member's_sign": {"agree": 38, "disagree": 1, "too_close_to_tell": 6}, "on_each_pair's_order": {"agree": 811, "disagree": 80, "too_close_to_tell": 99}, "mean_difference": 0.104, "mean_absolute_difference_as_percent_of_the_mean_size": 22.0, "mean_absolute_difference_in_changes_between_members_as_percent_of_their_mean_size": 36.7}}}, {"quantity": "its charge with the Fermi level in mid-gap", "methods_and_checks": ["Each member is one guest atom in a supercell at one k-point, corrected for the cell's size, and usually by a larger cell in r²SCAN, which in narrow gaps has four. With VASP its structures were searched for in PBEsol and relaxed in r²SCAN, with rVV10 where that is named. The hybrids HSE06 and DD-RSH-CAM, in our DFT code, start mainly from those and from each other's, and r²SCAN's levels are set against HSE06's band edges, so the three aren't independent. Spin–orbit coupling is left out. Where an element has several sites, members may be on different ones. A value that isn't settled is left out, and the members' own records have further doubts. On 104 measured levels r²SCAN was 14% of the gap off on average, which passed our mark. It missed on 3d metals on a site and in Ge. On 105 measured levels HSE06 was 13% of the gap off on average, which passed our mark. It missed on 3d metals on a site, on interstitials and in Ge. On 98 measured levels DD-RSH-CAM was 16% of the gap off on average, which passed our mark. It missed on 3d metals on a site, on interstitials, in Ge, on single acceptors, on interstitial hydrogen and on 3d metals. The tests of the method as it's run here weren't blind: the calculation, and our rules for which values count, were refined after results on those cases had been seen, though nothing was fitted to them. In earlier blind tests against measurement, all three passed our mark on hydrogen and missed it on single donors, and r²SCAN passed it on 3d metals and missed it on single acceptors. In the tallies, a charge of 0 or two equal charges count as too close to tell."], "members": [{"member": "Li", "r²SCAN+rVV10": -2.0, "HSE06": -2.0, "DD-RSH-CAM": -2.0}, {"member": "Be", "r²SCAN+rVV10": -1.0, "HSE06": -1.0, "DD-RSH-CAM": -1.0}, {"member": "B", "r²SCAN+rVV10": 0.0, "HSE06": 0.0, "DD-RSH-CAM": 0.0}, {"member": "C", "HSE06": 1.0, "DD-RSH-CAM": 1.0}, {"member": "Na", "r²SCAN+rVV10": -2.0, "HSE06": -2.0, "DD-RSH-CAM": -2.0}, {"member": "Mg", "r²SCAN+rVV10": -1.0, "HSE06": -1.0, "DD-RSH-CAM": -1.0}, {"member": "Si", "r²SCAN+rVV10": 1.0, "HSE06": 1.0, "DD-RSH-CAM": 1.0}, {"member": "P", "r²SCAN+rVV10": 1.0, "HSE06": 1.0, "DD-RSH-CAM": 1.0}, {"member": "K", "r²SCAN+rVV10": 0.0, "HSE06": -2.0, "DD-RSH-CAM": -2.0}, {"member": "Ca", "r²SCAN+rVV10": -1.0, "HSE06": -1.0, "DD-RSH-CAM": -1.0}, {"member": "Sc", "r²SCAN+rVV10": 0.0, "HSE06": 0.0, "DD-RSH-CAM": 0.0}, {"member": "Ti", "r²SCAN+rVV10": 0.0, "HSE06": 0.0, "DD-RSH-CAM": 0.0}, {"member": "V", "r²SCAN+rVV10": 0.0, "HSE06": 0.0, "DD-RSH-CAM": -1.0}, {"member": "Cr", "r²SCAN+rVV10": 0.0, "HSE06": -1.0, "DD-RSH-CAM": -1.0}, {"member": "Mn", "r²SCAN+rVV10": -1.0, "HSE06": -1.0, "DD-RSH-CAM": -1.0}, {"member": "Fe", "r²SCAN+rVV10": -1.0, "HSE06": -1.0, "DD-RSH-CAM": -1.0}, {"member": "Co", "r²SCAN+rVV10": -1.0, "HSE06": -1.0}, {"member": "Ni", "r²SCAN+rVV10": -1.0, "HSE06": -1.0}, {"member": "Cu", "r²SCAN+rVV10": -2.0, "HSE06": -2.0, "DD-RSH-CAM": -2.0}, {"member": "Zn", "r²SCAN+rVV10": -1.0, "HSE06": -1.0, "DD-RSH-CAM": -1.0}, {"member": "Ge", "note": "It has no larger supercell.", "r²SCAN+rVV10": 1.0, "HSE06": 1.0, "DD-RSH-CAM": 1.0}, {"member": "As", "r²SCAN+rVV10": 0.0, "HSE06": 0.0, "DD-RSH-CAM": 0.0}, {"member": "Sr", "r²SCAN+rVV10": -1.0, "HSE06": -1.0, "DD-RSH-CAM": -1.0}, {"member": "Y", "r²SCAN+rVV10": 0.0, "HSE06": 0.0, "DD-RSH-CAM": 0.0}, {"member": "Zr", "r²SCAN+rVV10": 1.0, "HSE06": 1.0, "DD-RSH-CAM": 1.0}, {"member": "Nb", "r²SCAN+rVV10": 0.0, "HSE06": 0.0, "DD-RSH-CAM": 0.0}, {"member": "Mo", "r²SCAN+rVV10": 1.0, "HSE06": 0.0, "DD-RSH-CAM": 0.0}, {"member": "Ru", "r²SCAN+rVV10": 1.0, "HSE06": 0.0, "DD-RSH-CAM": 0.0}, {"member": "Rh", "r²SCAN+rVV10": 0.0, "HSE06": -1.0, "DD-RSH-CAM": -1.0}, {"member": "Pd", "r²SCAN+rVV10": -1.0, "HSE06": -1.0, "DD-RSH-CAM": -1.0}, {"member": "Ag", "r²SCAN+rVV10": -2.0, "HSE06": -2.0, "DD-RSH-CAM": -2.0}, {"member": "Cd", "r²SCAN+rVV10": -1.0, "HSE06": -1.0, "DD-RSH-CAM": -1.0}, {"member": "In", "r²SCAN+rVV10": 0.0, "HSE06": 0.0, "DD-RSH-CAM": 0.0}, {"member": "Sn", "r²SCAN+rVV10": 1.0, "HSE06": 1.0, "DD-RSH-CAM": 1.0}, {"member": "Ba", "r²SCAN+rVV10": -1.0, "HSE06": -1.0, "DD-RSH-CAM": -1.0}, {"member": "Ce", "r²SCAN+rVV10": 0.0, "HSE06": 0.0, "DD-RSH-CAM": 0.0}, {"member": "Gd", "note": "Its 4f electrons are held in the core.", "r²SCAN+rVV10": 0.0, "HSE06": 0.0, "DD-RSH-CAM": 0.0}, {"member": "Er", "note": "Its 4f electrons are held in the core.", "r²SCAN+rVV10": 0.0, "HSE06": 0.0, "DD-RSH-CAM": 0.0}, {"member": "Hf", "r²SCAN+rVV10": 1.0, "HSE06": 1.0, "DD-RSH-CAM": 1.0}, {"member": "Ta", "r²SCAN+rVV10": 0.0, "HSE06": 0.0, "DD-RSH-CAM": 0.0}, {"member": "W", "r²SCAN+rVV10": 1.0, "HSE06": 1.0, "DD-RSH-CAM": 1.0}, {"member": "Re", "r²SCAN+rVV10": 0.0, "HSE06": 0.0, "DD-RSH-CAM": 0.0}, {"member": "Ir", "r²SCAN+rVV10": 0.0, "HSE06": 0.0, "DD-RSH-CAM": 0.0}, {"member": "Pt", "r²SCAN+rVV10": 0.0, "HSE06": -1.0, "DD-RSH-CAM": -1.0}, {"member": "Pb", "note": "It has no larger supercell.", "r²SCAN+rVV10": 1.0, "HSE06": 1.0, "DD-RSH-CAM": 1.0}, {"member": "Bi", "r²SCAN+rVV10": 0.0, "HSE06": 0.0, "DD-RSH-CAM": 0.0}], "agreement": {"all methods": {"on_each_member's_sign": {"agree": 25, "disagree": 0, "too_close_to_tell": 21}, "on_each_pair's_order": {"agree": 645, "disagree": 12, "too_close_to_tell": 376}}, "r²SCAN+rVV10 against HSE06": {"on_each_member's_sign": {"agree": 24, "disagree": 0, "too_close_to_tell": 21}, "on_each_pair's_order": {"agree": 620, "disagree": 12, "too_close_to_tell": 358}, "mean_difference": 0.156, "mean_absolute_difference_as_percent_of_the_mean_size": 21.2, "mean_absolute_difference_in_changes_between_members_as_percent_of_their_mean_size": 27.9}, "DD-RSH-CAM against HSE06": {"on_each_member's_sign": {"agree": 27, "disagree": 0, "too_close_to_tell": 17}, "on_each_pair's_order": {"agree": 673, "disagree": 0, "too_close_to_tell": 273}, "mean_difference": -0.0227, "mean_absolute_difference_as_percent_of_the_mean_size": 3.1, "mean_absolute_difference_in_changes_between_members_as_percent_of_their_mean_size": 4.4}}}, {"quantity": "the distance from the guest to its nearest atom at that charge, in Å", "methods_and_checks": ["It is VASP's, in the first supercell, after a search in PBEsol, and wasn't checked against measurement. Each functional relaxes from the last one's structure, and stops once it's predicted to gain under 8 meV more (16 in r²SCAN, after its first step), so distances may be a few hundredths of an Å off its own minimum, or still the last one's."], "members": [{"member": "Li", "r²SCAN+rVV10": 2.59}, {"member": "Be", "r²SCAN+rVV10": 2.46}, {"member": "B", "r²SCAN+rVV10": 2.35}, {"member": "Na", "r²SCAN+rVV10": 2.8}, {"member": "Mg", "r²SCAN+rVV10": 2.74}, {"member": "Si", "r²SCAN+rVV10": 2.61}, {"member": "P", "r²SCAN+rVV10": 2.65}, {"member": "K", "r²SCAN+rVV10": 3.08}, {"member": "Ca", "r²SCAN+rVV10": 2.93}, {"member": "Sc", "r²SCAN+rVV10": 2.78}, {"member": "Ti", "r²SCAN+rVV10": 2.71}, {"member": "V", "r²SCAN+rVV10": 2.67}, {"member": "Cr", "r²SCAN+rVV10": 2.64}, {"member": "Mn", "r²SCAN+rVV10": 2.68}, {"member": "Fe", "r²SCAN+rVV10": 2.59}, {"member": "Co", "r²SCAN+rVV10": 2.54}, {"member": "Ni", "r²SCAN+rVV10": 2.49}, {"member": "Cu", "r²SCAN+rVV10": 2.51}, {"member": "Zn", "r²SCAN+rVV10": 2.61}, {"member": "Ge", "note": "It has no larger supercell.", "r²SCAN+rVV10": 2.67}, {"member": "As", "r²SCAN+rVV10": 2.76}, {"member": "Sr", "r²SCAN+rVV10": 3.11}, {"member": "Y", "r²SCAN+rVV10": 2.91}, {"member": "Zr", "r²SCAN+rVV10": 2.81}, {"member": "Nb", "r²SCAN+rVV10": 2.75}, {"member": "Mo", "r²SCAN+rVV10": 2.68}, {"member": "Ru", "r²SCAN+rVV10": 2.55}, {"member": "Rh", "r²SCAN+rVV10": 2.54}, {"member": "Pd", "r²SCAN+rVV10": 2.58}, {"member": "Ag", "r²SCAN+rVV10": 2.67}, {"member": "Cd", "r²SCAN+rVV10": 2.74}, {"member": "In", "r²SCAN+rVV10": 2.78}, {"member": "Sn", "r²SCAN+rVV10": 2.8}, {"member": "Ba", "r²SCAN+rVV10": 3.17}, {"member": "Ce", "r²SCAN+rVV10": 2.97}, {"member": "Gd", "note": "Its 4f electrons are held in the core.", "r²SCAN+rVV10": 2.92}, {"member": "Er", "note": "Its 4f electrons are held in the core.", "r²SCAN+rVV10": 2.89}, {"member": "Hf", "r²SCAN+rVV10": 2.79}, {"member": "Ta", "r²SCAN+rVV10": 2.73}, {"member": "W", "r²SCAN+rVV10": 2.67}, {"member": "Re", "r²SCAN+rVV10": 2.59}, {"member": "Ir", "r²SCAN+rVV10": 2.55}, {"member": "Pt", "r²SCAN+rVV10": 2.58}, {"member": "Pb", "note": "It has no larger supercell.", "r²SCAN+rVV10": 2.87}, {"member": "Bi", "r²SCAN+rVV10": 2.96}]}]}